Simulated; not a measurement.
{"series": "Adsorption of the monoaminosilanes on amorphous InGaZnO₄ with 6.9 OH per nm²", "what_changes": "the amino group", "about": "These values are gathered from the members' own records, and the series may have further members that aren't given here. A pair of members is compared in the methods that have both. The methods disagree on it if two put it in opposite orders, each by more than any stated margin, and it's otherwise too close to tell if one is within that margin. Signs are counted likewise. A percentage is null where the mean size is within the margin. Agreement between methods doesn't show that they're right.", "quantities": [{"quantity": "adsorption energy, in eV", "methods_and_checks": ["Plane-wave PAW DFT, with one adsorbate in a periodic slab's cell. A learned potential proposed the poses, r²SCAN+rVV10 relaxed the best, and the other functionals took its lowest structure, which they relaxed again on metals and left as it was elsewhere, so another form may be lower in them. Each value is for the lowest structure found in which the adsorbate stays whole, counted from the clean slab and the free adsorbate, and is negative for binding. A member that reacted in every start, or in effect in its lowest structure, is missing. Reactions weren't searched for and no barrier was calculated, so a member with no remark on a lower product may be only metastable too. Members can also differ in their cell, as each one's coverage shows, and unlike surfaces in their slab's thickness and in how fully they're ended."], "members": [{"member": "SiH3(NMe2)", "note": "0.9 per nm²; Si bonded to the surface's O at 1.72 Å, with 1 Si–N bond much stretched; counted from a metastable form of the clean slab; its class is unchecked against measurements; its own record has a doubt", "r²SCAN+rVV10": -1.33, "rev-vdW-DF2": -1.09, "RPBE-D3": -1.02, "HSE06-D3": -1.29, "ωB97M-V": -1.27}, {"member": "SiH3(NiPr2)", "note": "0.9 per nm²; hydrogen-bonded; counted from a metastable form of the clean slab; its class is unchecked against measurements", "r²SCAN+rVV10": -0.96, "rev-vdW-DF2": -0.79, "RPBE-D3": -0.86, "HSE06-D3": -0.99, "ωB97M-V": -0.97}, {"member": "SiH3(NSi2H6)", "note": "0.9 per nm²; Si bonded to the surface's O at 2.00 Å, hydrogen-bonded; counted from a metastable form of the clean slab; the search also met a lower product of a reaction, at -1.92 eV in r²SCAN+rVV10; its class is unchecked against measurements", "r²SCAN+rVV10": -0.88, "rev-vdW-DF2": -0.66, "RPBE-D3": -0.63, "HSE06-D3": -1.03, "ωB97M-V": -0.9}], "agreement": {"margin": 0.05, "all methods": {"on_each_member's_sign": {"agree": 3, "disagree": 0}, "on_each_pair's_order": {"agree": 2, "disagree": 0, "too_close_to_tell": 1}}, "rev-vdW-DF2 against r²SCAN+rVV10": {"on_each_member's_sign": {"agree": 3, "disagree": 0}, "on_each_pair's_order": {"agree": 3, "disagree": 0}, "mean_difference": 0.21, "mean_absolute_difference_as_percent_of_the_mean_size": 19.9, "mean_absolute_difference_in_changes_between_members_as_percent_of_their_mean_size": 15.6}, "RPBE-D3 against r²SCAN+rVV10": {"on_each_member's_sign": {"agree": 3, "disagree": 0}, "on_each_pair's_order": {"agree": 3, "disagree": 0}, "mean_difference": 0.22, "mean_absolute_difference_as_percent_of_the_mean_size": 20.8, "mean_absolute_difference_in_changes_between_members_as_percent_of_their_mean_size": 46.7}, "HSE06-D3 against r²SCAN+rVV10": {"on_each_member's_sign": {"agree": 3, "disagree": 0}, "on_each_pair's_order": {"agree": 2, "disagree": 0, "too_close_to_tell": 1}, "mean_difference": -0.0467, "mean_absolute_difference_as_percent_of_the_mean_size": 6.9, "mean_absolute_difference_in_changes_between_members_as_percent_of_their_mean_size": 42.2}, "ωB97M-V against r²SCAN+rVV10": {"on_each_member's_sign": {"agree": 3, "disagree": 0}, "on_each_pair's_order": {"agree": 3, "disagree": 0}, "mean_difference": 0.01, "mean_absolute_difference_as_percent_of_the_mean_size": 2.8, "mean_absolute_difference_in_changes_between_members_as_percent_of_their_mean_size": 17.8}}}]}